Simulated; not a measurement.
{"reaction": "Ir(EtCp)(chd) + HCl → Ir(chd)Cl + EtCpH", "what": "Protolysis in the gas: the Cl of HCl takes the place of EtCp on Ir, and that leaves with its H.", "abbreviations": {"EtCpH": "1-ethylcyclopentadiene, C7H10", "EtCp": "ethylcyclopentadienyl, C7H9", "chd": "1,3-cyclohexadiene, C6H8"}, "about": "One reaction of two uncharged molecules in the gas. The first is a precursor for atomic layer or chemical vapour deposition, a fragment of one or the product of its earlier exchanges, and the other a co-reactant, etchant, by-product or radical that it may meet. Such reactions run where doses overlap, and are only analogues of those on a surface. The reaction was listed by rule, so the same pair may react faster in another way, and its molecules may never have been made. Each is taken as a monomer, though some, such as BH3 and many of Al's, dimerise. Formulas show which atoms are joined, and no multiple bonds.", "method": {"program": "PySCF 2.15.1, in Gaussian basis sets with density fitting. Elements beyond Kr have scalar-relativistic core potentials, and lighter ones no relativity.", "search": "The learned potential OrbMol-v2 searched each molecule's shapes, conformers and spins. It sought the path from random guesses with the bonds half made, and by drawing the free molecules together, and followed each saddle down on both sides. Isomers of one complex are taken to interconvert freely.", "structures": "The lowest few forms of each molecule and the lowest path's saddles were relaxed in ωB97X-D3(BJ), in def2-TZVP with def2-SVP on C and H. So were that path's intermediates, and the reactants' complex and the deepest one where the potential binds them by over 34 kJ/mol, in one whole spin. That functional also gave the harmonic vibrations (by finite differences), the dipoles, the Mayer bond orders and the Hirshfeld charges, whose free atoms are spherical, spin-restricted Hartree–Fock ones.", "energies": "Single points on those structures in def2-TZVPD, with no counterpoise correction. ωB97M-V is the main method, and each molecule has the spin that is lowest in it. Open shells are unrestricted, and so is a singlet saddle, pair's complex or molecule with a partly filled d shell, where ωB97X-D3(BJ) finds that lower. Those states were tested for stability only in that functional, from which the others start. The d⁰ molecules of Cr, Ru and Os were tested too, unless a doubt says otherwise, but are taken as open shells only where all four functionals prefer that by 8 kJ/mol or more, since exact exchange favours it. Other singlet molecules are restricted and untested. r²SCAN has no exact exchange, and usually puts barriers too low. Spin–orbit coupling is left out, but for the levels of free O, OH and halogen atoms, which are from separate first-order PBE0 runs in our DFT code.", "thermal_terms": "Ideal gases at 1 bar, of rigid rotors with unscaled harmonic vibrations, each in one conformer. The entropy of modes under about 100 cm⁻¹ is damped by Grimme's formula. All the methods share these terms.", "rates": "Transition-state theory from the free reactants over each saddle, with Eckart's tunnelling. That is in series with their meeting, as hard spheres 5 Å across, and with the products' parting, by detailed balance with such a meeting (or for a single product, with its falling apart at kT/h). They're forward rates, in the limit of high pressure, with any complex in a steady state. An error of 10 kJ/mol changes one eightfold at 300 °C. The shared entropies' error can be tenfold too, and isn't in the spread."}, "known_errors": ["Against measurements on small molecules, ωB97M-V missed three of our five marks. Its reaction enthalpies are off by 7 kJ/mol on average (8%) in 27 cases with no transition metal, which passed, and by 20 (24%) in 14 with one, which missed. Its 16 rates of abstraction are off threefold on average, which passed. Its 12 other rates are off twentyfold, and their changes between like cases by 106%, which missed. The worst are its only two of transition metals: Ti(NMe2)4 with NH3 is ten million times too slow, for no known reason, and Fe(CO)4 with H2, which changes spin, 20,000 times too fast. Its 20 activation energies are off by 7 kJ/mol (42%), which missed. In that order CCSD(T), which lacks that Ti case, is off by 6%, 16%, elevenfold, eightfold and 21%. Four more cases have no calculated rate. Nearly all the rates are of silanes and germanes, and none is of Mo, W, Ru, Rh or Ir, nor of an exchange between centres, a silylation, an addition to an oxo or a transfer of O.", "In 47 random cases with a rate, most of them small, a separate search from other random starts gave one over ten times higher in 1 (2%), by 300,000 times, and over ten times lower in 2.", "DFT refines only the potential's lowest saddle for a stage, unless that fails. "], "molecules": {"Ir(EtCp)(chd)": {"spin": "singlet", "reacting_bonds": ["Ir–C 2.19 Å, order 0.48; summed over that group's 5 donor atoms, 2.12"], "charges_e": ["Ir +0.15"], "dipole_D": 1.07, "symmetry_number": 1}, "HCl": {"spin": "singlet", "reacting_bonds": ["H–Cl 1.28 Å, order 0.99"], "dipole_D": 1.26, "symmetry_number": 1}, "Ir(chd)Cl": {"spin": "singlet", "reacting_bonds": ["Ir–Cl 2.24 Å, order 0.96"], "charges_e": ["Ir +0.15"], "dipole_D": 4.55, "symmetry_number": 1}, "EtCpH": {"spin": "singlet", "reacting_bonds": ["H–C 1.11 Å, order 0.92"], "dipole_D": 0.76, "symmetry_number": 1}}, "reaction_enthalpy_at_298_K_kJ_mol": {"ωB97M-V": 112.6, "PW6B95-D3(BJ)": 104.8, "PBE0-D3(BJ)": 103.8, "r²SCAN-D4": 88.4, "range": "24.2 kJ/mol, 24% of their mean size", "signs": "agree"}, "of_which_zero_point_kJ_mol": 7.8, "reaction_entropy_at_298_K_J_mol_K": 57.1, "ωB97M-V_reaction_free_energy_at_1_bar_kJ_mol": {"100 °C": 91.3, "200 °C": 85.9, "300 °C": 80.6, "400 °C": 75.5}, "paths": [{"whole_spin": "singlet", "tries": 256, "path": "The lowest found. A lower one may exist.", "stages": [{"saddle_between": "the reactants' complex and the products' complex, by descents on the potential, whose saddle is like this one", "imaginary_mode_cm-1": "252i", "enthalpy_over_the_free_reactants_at_298_K_kJ_mol": {"ωB97M-V": 115.4, "PW6B95-D3(BJ)": 107.5, "PBE0-D3(BJ)": 101.8, "r²SCAN-D4": 89.3, "range": "26.1 kJ/mol, 25% of their mean size", "signs": "agree"}, "of_which_zero_point_kJ_mol": 6.6, "entropy_at_298_K_J_mol_K": -144.8, "parting": ["Ir–C 2.21 Å, order 0.42; summed over that group's 5 donor atoms, 1.81", "H–Cl 2.05 Å, order 0.21"], "forming": ["Ir–Cl 3.43 Å, order 0.18", "H–C 1.17 Å, order 0.73"], "charge_on_the_first_reactants_atoms_e": 0.53, "structure_Å": "Ir 0.00 0.00 0.00; C -1.44 3.58 -0.65; H -0.70 3.12 -1.32; H -2.11 4.20 -1.27; H -0.91 4.26 0.04; C -2.24 2.51 0.09; H -2.98 2.98 0.76; H -2.81 1.88 -0.61; C -1.40 1.59 0.91; C -1.92 0.28 1.43; H -2.86 0.29 2.01; C -0.71 -0.33 2.09; H -0.71 -1.30 2.58; C 0.34 0.59 2.10; H 1.31 0.46 2.59; C -0.07 1.76 1.33; H 0.55 2.62 1.13; C 0.54 0.22 -2.02; H 0.00 0.88 -2.69; C 0.14 -1.14 -1.81; H -0.81 -1.49 -2.22; C 0.84 -1.83 -0.77; H 0.39 -2.78 -0.46; C 2.35 -1.73 -0.65; H 2.64 -2.03 0.37; H 2.82 -2.45 -1.33; C 2.82 -0.30 -0.94; H 3.45 -0.25 -1.85; H 3.44 0.09 -0.12; C 1.62 0.62 -1.13; H 1.85 1.69 -1.11; Cl -3.08 -0.62 -1.38; H -2.27 -0.30 0.47"}], "lowest_complexes_found": [{"what": "the reactants' complex", "enthalpy_over_the_free_reactants_at_298_K_kJ_mol": {"ωB97M-V": -25.4, "PW6B95-D3(BJ)": -25.1, "PBE0-D3(BJ)": -28.5, "r²SCAN-D4": -28.8, "range": "3.7 kJ/mol, 14% of their mean size", "signs": "agree"}, "entropy_at_298_K_J_mol_K": -131.8, "parting": ["Ir–C 2.19 Å, order 0.46; summed over that group's 5 donor atoms, 2.10", "H–Cl 1.30 Å, order 0.90"], "forming": ["Ir–Cl 3.84 Å, order 0.03", "H–C 2.65 Å, order 0.00"], "charge_on_the_first_reactants_atoms_e": 0.06}]}], "rates": {"°C": [100, 200, 300, 400], "log10_rate_constant_cm3_per_molecule_and_s": {"ωB97M-V": [-30.2, -26.6, -24.3, -22.7], "PW6B95-D3(BJ)": [-29.1, -25.8, -23.6, -22.1], "PBE0-D3(BJ)": [-28.3, -25.1, -23.1, -21.6], "r²SCAN-D4": [-26.5, -23.8, -22.0, -20.7], "range": [3.7, 2.8, 2.3, 2.0]}, "ωB97M-V_log10_chance_per_collision": [-20.7, -17.3, -15.0, -13.4], "ωB97M-V_limited_at_300_°C_by": "a saddle", "ωB97M-V_tunnelling_factor_at_the_highest_saddle": [1.0, 1.0, 1.0, 1.0]}, "run_times": ["search over shapes, conformers and spins, with the learned potential OrbMol-v2 (31 atoms): 228 s on 16 vCPUs (AMD EPYC).", "ωB97X-D3(BJ) relaxations and vibrations, and single points in four functionals, in PySCF (31 atoms): 3,992 s on 16 vCPUs (AMD EPYC).", "search over shapes, conformers and spins, with the learned potential OrbMol-v2, 3 runs (2 to 17 atoms): 10 to 47 s each on 4 vCPUs (AMD EPYC).", "ωB97X-D3(BJ) relaxations and vibrations, and single points in four functionals, in PySCF, 2 runs (2 to 17 atoms): 8 to 633 s each on 4 vCPUs (AMD EPYC).", "ωB97X-D3(BJ) relaxations and vibrations, and single points in four functionals, in PySCF (16 atoms): 813 s on 8 vCPUs (AMD EPYC).", "search for a reaction's path, with the learned potential OrbMol-v2, 2 runs (33 atoms): 1,300 to 2,183 s each on 16 vCPUs (AMD EPYC, Intel Xeon).", "ωB97X-D3(BJ) saddle search and vibrations, and single points in four functionals, in PySCF (33 atoms): 5,097 s on 16 vCPUs (AMD EPYC).", "ωB97X-D3(BJ) relaxation of a complex, its vibrations, and single points in four functionals, in PySCF (33 atoms): 5,794 s on 16 vCPUs (AMD EPYC)."]}